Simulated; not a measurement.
{"formula": "CaCu2Sn", "space_group": "P6_3/mmc", "property": "plasma frequency and Fermi velocity", "method": {"name": "r²SCAN", "program": "The DFT code and BoltzTraP2 26.3.1", "known_error": "In our tests on 28 metals, its plasma frequencies missed the measured ones by 13% in the median and were mostly too high, most of all in the magnets Fe and FeSn, at 1.7 and 2.6 times the measured."}, "notes": ["BoltzTraP2 interpolated the bands from 1690 irreducible k-points. The sums over the Fermi surface are at 300 K, without spin–orbit coupling. The plasma frequency is Drude's, unscreened. All electrons are taken to have one mean free path λ, which isn't calculated. Correlations that make electrons heavier are left out."], "structure": {"cell": {"a": 4.389, "c": 9.884}, "sites": [["Ca", "2c", "1/3", "2/3", 0.25], ["Cu", "4f", "1/3", "2/3", 0.5528], ["Sn", "2a", 0, 0, 0]], "relaxed_in": "r²SCAN", "starting_structure": "a guess, made by putting other elements into a known structure and scaling its cell"}, "values": {"plasma_frequency_eV": 5.19, "rms_fermi_velocity_1e5_m_per_s": 7.91, "resistivity_times_mean_free_path_1e-16_ohm_m2": 15.6, "lowest_plasma_frequency_eV": 3.04, "highest_plasma_frequency_eV": 5.98, "resistivity_times_mean_free_path_along_best_axis_1e-16_ohm_m2": 12.4, "resistivity_times_mean_free_path_along_worst_axis_1e-16_ohm_m2": 32.3}, "ground_state": {"method": "r²SCAN", "program": "dft", "energy_above_hull_meV_per_atom": 112, "magnetic_order": "none"}, "notes_on_the_results": {"notes": ["The plasma frequency is 5.98 eV in the ab plane and 3.04 along c, with a root mean square of 5.19. On their own k-mesh, these sums have 0.34 states per eV and atom at the Fermi level.", "The resistivity times λ is 12.4 × 10⁻¹⁶ Ω m² in the ab plane and 32.3 along c, with a harmonic mean of 15.6."]}, "run_times": {"this_property": ["r²SCAN single point with band energies, 2 runs (8 atoms, 324 k-points): 12 s (bands at 48 k-points) and 17 s (bands at 108 k-points) on 4 vCPUs (AMD EPYC).", "r²SCAN single point with band energies, 8 runs (8 atoms, 324 k-points): from 9 s (bands at 288 k-points) to 19 s (bands at 845 k-points) on 16 vCPUs, summing to 1.9 min.", "BoltzTraP2, band interpolation and Boltzmann transport, 5 runs (8 atoms, 6 bands): from 7 s (108 irreducible k-points) to 27 s (1,690 irreducible k-points) on 4 vCPUs (AMD EPYC), summing to 64 s.", "Together these used 37 vCPU-minutes."]}}